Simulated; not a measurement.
{"material": "I4₁/amd YSi₂(001) on R-3m B₆O(0001)", "family": "metals on semiconductors and insulators", "design": {"substrate": "B6O", "film": "YSi2", "fit": 1}, "method": "One abrupt interface between two stoichiometric slabs in vacuum, at 0 K, with the film strained to the substrate. Indices are on the axes of each space group's standard setting. Each crystal was relaxed beforehand in r²SCAN+rVV10 in VASP. The learned potential PET-MAD ranked its faces and endings, and with D3 chose the arrangement, and but for magnetic metals and some other magnets set the film's thinning and inner displacements and each slab's far face, which DFT holds as they are. r²SCAN+rVV10 in our DFT code (PAW, 480 eV, dipole correction) relaxed up to 6 Å on each side of the interface, and the same atoms of each slab alone, for up to three pairs of endings. The values are those of the pair with the highest work of separation less the cost of its two cuts, which is the potential's less what the bare slabs gain in DFT. Band edges are those of the unstrained bulk crystals in HSE06, plus any spin–orbit shift from r²SCAN in VASP, lined up by the atoms' potentials in each slab's middle, and followed to the interface along any field there.", "check_against_measurements": {"summary": "The barriers were compared with published measurements on 249 pairs, whatever face was measured and with a pair's two barriers related by its measured gap, and were 0.45 eV off for electrons and 0.53 for holes (root mean square), with the largest misses on wide gaps. Their differences between two substrates under one metal beat predicting none, though for electrons only narrowly without the gaps of over 5 eV, but those between two metals on one substrate didn't: they were 0.44 eV off against 0.38, though 70% of those measured at 0.2 eV or more had the right sign. The works were compared with those of 62 pairs, mostly from liquid drops on ceramics or glass and then raised by 28% (the median by which the solid metals' calculated surface energies exceed their liquids' measured surface tensions), and were 0.76 J/m² too high on average, most of all on nitrides, SiC and diamond, and their differences were worse than predicting none (1.04 against 0.54 J/m²). The dipole is unchecked. Where two metals' barriers were calculated to differ by 0.65 eV or more, the measured difference was typically a third of that, so a ranking of metals is the calculation's, and may not hold in real contacts. The 25 electron barriers that were calculated at 0.6 eV or less, with 1.5 eV or more for holes, were 0.5 eV too low on average. About a fifth of the library was added after this comparison: most of its magnets, ordered alloys and semimetals, every crystal of over 24 atoms, and those with Pr, Nd or a noble gas. Eleven electron barriers with those metals, seven of them Cr's, were then 0.77 eV off, or 0.43 without Cr on BN, which was 2.2 eV too low. Three more were stopped unfinished.", "properties": {"electron barrier": {"bar": "missed, with an error in a change of substrate of 0.63 eV, against a bar of 0.40 and 1.31 for predicting no change", "least_change_taken_as_resolved": "0.65 eV"}, "hole barrier": {"bar": "missed, with an error in a change of substrate of 0.80 eV, against a bar of 0.40 and 1.71 for predicting no change", "least_change_taken_as_resolved": "0.8 eV"}}, "failed": {"a barrier's change between two metals on one substrate": "an error of 0.44 eV, against a bar of 0.40 and 0.38 for predicting no change", "work of separation": "an error in a change of 1.04 J/m², against a bar of 0.45 and 0.54 for predicting no change"}}, "known_limit": "Against measurements of liquid metals on crystals with a gap, this method's works of separation did worse than predicting no change. They are those of ideal, clean faces, and can be many times the measured ones, above all on diamond, SiC and nitrides.", "warnings": ["Nothing tests how far the two crystals would react in time, or whether this interface could be grown. Other faces, endings or oxygen contents can give very different values."], "caution": "Some of these results are doubtful; see the notes after them.", "substrate": {"formula": "B6O", "space_group": "R-3m", "lattice_lengths_A": [5.373, 5.373, 12.259], "face": "(0001)", "cells_in_the_ending": 1, "outer_planes_before_relaxing": "B₃, B₃O at 1.0 Å, B₃O at 1.8 Å, B₃ at 2.8 Å", "on_the_relaxed_bare_face": "each element's outermost atom lies at a depth of 0.0 Å for B and 0.8 Å for O", "hse06_gap_eV": 2.8, "r2scan_rvv10_gap_without_spin_orbit_coupling_eV": 2.11, "spin_orbit_coupling_included": false, "bare_ionisation_energy_eV": 7.45, "bare_electron_affinity_eV": 4.65}, "film": {"formula": "YSi2", "space_group": "I4_1/amd", "lattice_lengths_A": [3.953, 3.953, 14.593], "face": "(001)", "cells_in_the_ending": 1, "outer_planes_before_relaxing": "Si, Y at 1.2 Å, Si at 2.4 Å", "on_the_relaxed_bare_face": "each element's outermost atom lies at a depth of 0.0 Å for Si and 1.2 Å for Y", "note": "The lattice lengths are the unstrained crystal's, and the bare levels the strained film's.", "bare_work_function_eV": 4.54}, "fit": "5 cells of YSi₂(001) on 3 of B₆O(0001), with [1-10] along [11-20], in 75.0 Å² and 228 atoms; the film is strained by −0.1% and −3.9% in the plane and +2.8% along its normal", "values": {"electron_barrier_eV": 0.16, "hole_barrier_eV": 2.64, "work_of_separation_J_per_m2": 3.02, "shortest_distance_across_A": 2.02, "interface_dipole_eV": -0.27}, "standard_errors": {"electron_barrier_eV": 0.2, "hole_barrier_eV": 0.2, "interface_dipole_eV": 0.2}, "definitions": {"electron_barrier_eV": "The substrate's conduction edge less the Fermi level.", "hole_barrier_eV": "The Fermi level less the substrate's valence edge.", "work_of_separation_J_per_m2": "The energy to part the interface into two relaxed slabs, with the film still strained.", "shortest_distance_across_A": "The shortest distance between an atom of the substrate and one of the film.", "interface_dipole_eV": "How far joining raises the film's levels against the substrate's, from where a common vacuum level puts them.", "standard_errors": "Rough allowances for tied endings, a field in a slab, charge in r²SCAN's bands or a semimetal's gap on the k-mesh. They aren't statistical, and leave out the method's own error."}, "search": ["the learned potential PET-MAD, with D3's dispersion, relaxed 32 placings, and has a work of separation of 3.04 J/m² for this one", "B₆O ends, before relaxing and in one cell of its face, in B₃, B₃O at 1.0 Å, B₃O at 1.8 Å, B₃ at 2.8 Å", "YSi₂ ends, before relaxing and in one cell of its face, in Si, Y at 1.2 Å, Si at 2.4 Å"], "other_endings": [], "bonding": "shortest distance across 2.02 Å (Si–B, the film's atom first); contacts within 1.17 times their covalent radii and 0.7 Å of both atoms' shortest: Si–B 10.7 per nm² at 2.02–2.24 Å, Y–B 2.7 per nm² at 2.75–2.79 Å", "structure": {"cell_A": [[5.373, 0.0, 0.0], [-2.686, 13.959, 0.0], [0.0, 0.0, 43.2]], "symbols": "B B B O B B B B B B O B B B B B B O B B B B B B O B B B B B B O B B B B B B O B B B B B B O B B B B B B O B B B B B B O B B B B B B O B B B B B B O B B B B B B O B B B B B B O B B B B B B O B B B B B B O B B B B B B O B B B B B B O B B B B B B O B B B B B B O B B B B B B O B B B B B B O B B B B B B O B B B B B B O B B B B B B O B B B Si Y Si Si Y Si Si Y Si Si Y Si Si Y Si Si Y Si Si Y Si Si Y Si Si Y Si Si Y Si Si Y Si Si Y Si Si Y Si Si Y Si Si Y Si Si Y Si Si Y Si Si Y Si Si Y Si Si Y Si", "substrate_atoms": 168, "positions_from_the_learned_potential_A": [[2.69, 2.49, 6.6], [1.87, 1.08, 6.6], [3.5, 1.08, 6.6], [0.0, 3.1, 7.35], [0.0, 4.55, 7.56], [4.12, 2.38, 7.56], [1.26, 2.38, 7.56], [2.69, 3.2, 8.22], [1.26, 0.73, 8.22], [4.12, 0.73, 8.22], [0.0, 0.0, 8.51], [2.69, 0.53, 9.25], [3.57, 2.06, 9.25], [1.8, 2.06, 9.25], [0.0, 4.13, 10.56], [4.48, 2.59, 10.56], [0.89, 2.59, 10.56], [0.0, 0.0, 11.39], [0.0, 1.47, 11.62], [1.41, 3.92, 11.62], [3.96, 3.92, 11.62], [2.69, 0.08, 12.26], [3.96, 2.29, 12.26], [1.41, 2.29, 12.26], [2.69, 1.55, 12.49], [0.0, 2.07, 13.32], [0.89, 3.62, 13.32], [4.48, 3.62, 13.32], [0.0, 1.03, 14.64], [1.8, 4.14, 14.64], [3.58, 4.14, 14.64], [2.69, 1.55, 15.48], [2.69, 3.02, 15.7], [1.41, 0.82, 15.7], [3.96, 0.82, 15.7], [0.0, 1.63, 16.35], [1.27, 3.84, 16.35], [4.1, 3.84, 16.35], [0.0, 3.1, 16.58], [2.68, 3.62, 17.42], [0.9, 0.51, 17.43], [4.49, 0.52, 17.41], [2.7, 2.57, 18.75], [1.83, 1.03, 18.78], [3.61, 1.04, 18.75], [0.04, 3.11, 19.56], [-0.01, 4.59, 19.75], [4.14, 2.38, 19.77], [1.31, 2.35, 19.84], [2.69, 3.19, 20.45], [1.37, 0.71, 20.52], [4.21, 0.75, 20.45], [-2.6, 13.93, 20.7], [2.9, 0.48, 21.56], [3.68, 2.17, 21.51], [1.93, 2.0, 21.62], [0.0, 7.15, 6.6], [-0.82, 5.73, 6.6], [0.81, 5.73, 6.6], [2.69, 7.76, 7.35], [2.69, 9.21, 7.56], [1.43, 7.03, 7.56], [3.94, 7.03, 7.56], [-0.0, 7.86, 8.22], [3.94, 5.38, 8.22], [1.43, 5.38, 8.22], [2.69, 4.65, 8.51], [0.0, 5.19, 9.25], [0.88, 6.71, 9.25], [-0.88, 6.71, 9.25], [2.69, 8.78, 10.56], [1.8, 7.24, 10.56], [3.58, 7.24, 10.56], [2.69, 4.65, 11.39], [2.69, 6.12, 11.62], [-1.27, 8.57, 11.62], [1.27, 8.57, 11.62], [0.0, 4.73, 12.26], [1.27, 6.94, 12.26], [-1.27, 6.94, 12.26], [0.0, 6.2, 12.49], [2.69, 6.73, 13.32], [3.58, 8.27, 13.32], [1.8, 8.27, 13.32], [2.69, 5.68, 14.64], [-0.89, 8.79, 14.64], [0.89, 8.79, 14.64], [0.0, 6.2, 15.48], [0.0, 7.68, 15.7], [4.1, 5.47, 15.7], [1.27, 5.47, 15.7], [2.69, 6.28, 16.35], [-1.41, 8.49, 16.35], [1.41, 8.49, 16.35], [2.69, 7.75, 16.58], [-0.0, 8.28, 17.39], [3.57, 5.16, 17.39], [1.79, 5.16, 17.4], [-0.02, 7.22, 18.68], [-0.9, 5.68, 18.69], [0.87, 5.69, 18.69], [2.65, 7.75, 19.41], [2.64, 9.21, 19.68], [1.38, 7.02, 19.71], [3.93, 7.03, 19.69], [-0.04, 7.83, 20.37], [3.93, 5.43, 20.39], [1.38, 5.41, 20.41], [2.66, 4.67, 20.64], [-0.06, 5.23, 21.47], [0.91, 6.79, 21.47], [-1.0, 6.82, 21.44], [2.69, 11.8, 6.6], [1.87, 10.39, 6.6], [-1.87, 10.39, 6.6], [0.0, 12.41, 7.35], [0.0, 13.86, 7.56], [-1.26, 11.68, 7.56], [1.26, 11.68, 7.56], [2.69, 12.51, 8.22], [1.26, 10.03, 8.22], [-1.25, 10.03, 8.22], [0.0, 9.31, 8.51], [2.69, 9.84, 9.25], [-1.8, 11.37, 9.25], [1.8, 11.37, 9.25], [0.0, 13.44, 10.56], [-0.89, 11.89, 10.56], [0.89, 11.89, 10.56], [0.0, 9.31, 11.39], [0.0, 10.78, 11.62], [1.41, 13.22, 11.62], [-1.41, 13.22, 11.62], [2.69, 9.38, 12.26], [-1.41, 11.59, 12.26], [1.41, 11.59, 12.26], [2.69, 10.86, 12.49], [0.0, 11.38, 13.32], [0.89, 12.92, 13.32], [-0.89, 12.92, 13.32], [0.0, 10.33, 14.64], [1.8, 13.44, 14.64], [-1.8, 13.44, 14.64], [2.69, 10.86, 15.48], [2.69, 12.33, 15.7], [1.41, 10.12, 15.7], [-1.41, 10.12, 15.7], [0.0, 10.94, 16.35], [1.27, 13.14, 16.35], [-1.27, 13.14, 16.35], [0.0, 12.41, 16.58], [2.69, 12.94, 17.41], [0.88, 9.83, 17.39], [-0.9, 9.82, 17.4], [2.69, 11.9, 18.74], [1.78, 10.37, 18.69], [-1.82, 10.35, 18.7], [0.0, 12.41, 19.57], [0.06, 13.88, 19.81], [-1.27, 11.65, 19.79], [1.27, 11.67, 19.78], [2.72, 12.46, 20.47], [1.21, 10.04, 20.36], [-1.32, 10.0, 20.38], [-0.05, 9.3, 20.57], [2.57, 9.68, 21.41], [-1.86, 11.19, 21.53], [1.75, 11.36, 21.49], [5.08, 0.85, 36.6], [2.4, 12.02, 35.47], [5.08, 0.85, 34.29], [-1.64, 13.41, 33.0], [1.05, 13.41, 31.8], [-1.64, 13.41, 30.66], [2.39, 12.01, 29.35], [5.03, 0.82, 28.19], [2.33, 11.88, 26.85], [0.87, 13.28, 25.64], [-1.86, 13.56, 24.78], [0.83, 12.86, 22.91], [-0.29, 6.43, 36.6], [-0.29, 3.64, 35.47], [-0.29, 6.43, 34.29], [1.05, 5.03, 33.0], [3.74, 5.03, 31.8], [1.05, 5.03, 30.66], [-0.29, 3.64, 29.35], [-0.23, 6.45, 28.26], [4.52, 4.17, 26.54], [3.8, 4.93, 24.32], [1.13, 5.09, 24.74], [-0.6, 3.65, 22.62], [2.39, 3.64, 36.6], [2.4, 0.85, 35.47], [2.4, 3.64, 34.29], [3.74, 2.24, 33.0], [1.05, 2.24, 31.8], [3.74, 2.24, 30.66], [2.39, 0.85, 29.35], [2.35, 3.61, 28.31], [2.32, 0.85, 27.01], [0.91, 2.44, 25.94], [3.64, 2.1, 24.73], [1.0, 2.22, 23.45], [-0.29, 12.02, 36.6], [-0.29, 9.22, 35.47], [-0.29, 12.02, 34.29], [1.05, 10.61, 33.0], [-1.64, 10.62, 31.8], [1.05, 10.62, 30.66], [-0.29, 9.22, 29.35], [-0.33, 12.03, 28.16], [-0.17, 9.31, 26.98], [-1.39, 10.69, 25.52], [1.68, 10.18, 23.98], [-0.86, 11.27, 23.28], [2.39, 9.22, 36.6], [2.4, 6.43, 35.47], [2.4, 9.22, 34.29], [3.74, 7.82, 33.0], [1.05, 7.82, 31.8], [3.74, 7.83, 30.66], [2.39, 6.43, 29.35], [2.44, 9.21, 28.22], [2.58, 6.25, 26.99], [1.24, 7.84, 25.83], [-1.41, 7.73, 24.88], [2.59, 7.74, 22.4]], "relaxed_positions_A": [[2.69, 2.49, 6.6], [1.87, 1.08, 6.6], [3.5, 1.08, 6.6], [0.0, 3.1, 7.35], [0.0, 4.55, 7.56], [4.12, 2.38, 7.56], [1.26, 2.38, 7.56], [2.69, 3.2, 8.22], [1.26, 0.73, 8.22], [4.12, 0.73, 8.22], [0.0, 0.0, 8.51], [2.69, 0.53, 9.25], [3.57, 2.06, 9.25], [1.8, 2.06, 9.25], [0.0, 4.13, 10.56], [4.48, 2.59, 10.56], [0.89, 2.59, 10.56], [0.0, 0.0, 11.39], [0.0, 1.47, 11.62], [1.41, 3.92, 11.62], [3.96, 3.92, 11.62], [2.69, 0.08, 12.26], [3.96, 2.29, 12.26], [1.41, 2.29, 12.26], [2.69, 1.55, 12.49], [0.0, 2.07, 13.32], [0.89, 3.62, 13.32], [4.48, 3.62, 13.32], [0.0, 1.03, 14.64], [1.8, 4.14, 14.64], [3.58, 4.14, 14.64], [2.69, 1.55, 15.48], [2.69, 3.02, 15.7], [1.41, 0.82, 15.7], [3.96, 0.82, 15.7], [0.0, 1.63, 16.35], [1.27, 3.84, 16.35], [4.1, 3.84, 16.35], [0.0, 3.1, 16.58], [2.68, 3.62, 17.41], [0.9, 0.52, 17.42], [4.49, 0.52, 17.41], [2.71, 2.58, 18.75], [1.83, 1.03, 18.77], [3.62, 1.04, 18.74], [0.05, 3.11, 19.58], [0.0, 4.59, 19.79], [4.14, 2.38, 19.79], [1.31, 2.35, 19.86], [2.7, 3.19, 20.47], [1.37, 0.71, 20.52], [4.2, 0.76, 20.44], [-2.6, 13.94, 20.69], [2.89, 0.49, 21.54], [3.67, 2.16, 21.5], [1.9, 2.0, 21.6], [0.0, 7.15, 6.6], [-0.82, 5.73, 6.6], [0.81, 5.73, 6.6], [2.69, 7.76, 7.35], [2.69, 9.21, 7.56], [1.43, 7.03, 7.56], [3.94, 7.03, 7.56], [-0.0, 7.86, 8.22], [3.94, 5.38, 8.22], [1.43, 5.38, 8.22], [2.69, 4.65, 8.51], [0.0, 5.19, 9.25], [0.88, 6.71, 9.25], [-0.88, 6.71, 9.25], [2.69, 8.78, 10.56], [1.8, 7.24, 10.56], [3.58, 7.24, 10.56], [2.69, 4.65, 11.39], [2.69, 6.12, 11.62], [-1.27, 8.57, 11.62], [1.27, 8.57, 11.62], [0.0, 4.73, 12.26], [1.27, 6.94, 12.26], [-1.27, 6.94, 12.26], [0.0, 6.2, 12.49], [2.69, 6.73, 13.32], [3.58, 8.27, 13.32], [1.8, 8.27, 13.32], [2.69, 5.68, 14.64], [-0.89, 8.79, 14.64], [0.89, 8.79, 14.64], [0.0, 6.2, 15.48], [0.0, 7.68, 15.7], [4.1, 5.47, 15.7], [1.27, 5.47, 15.7], [2.69, 6.28, 16.35], [-1.41, 8.49, 16.35], [1.41, 8.49, 16.35], [2.69, 7.75, 16.58], [0.0, 8.28, 17.4], [3.57, 5.16, 17.4], [1.8, 5.16, 17.41], [-0.01, 7.22, 18.7], [-0.89, 5.69, 18.71], [0.88, 5.69, 18.72], [2.66, 7.75, 19.46], [2.65, 9.22, 19.72], [1.39, 7.02, 19.76], [3.95, 7.03, 19.73], [-0.02, 7.83, 20.4], [3.95, 5.43, 20.43], [1.39, 5.41, 20.45], [2.68, 4.67, 20.66], [-0.05, 5.21, 21.5], [0.93, 6.79, 21.5], [-0.98, 6.81, 21.47], [2.69, 11.8, 6.6], [1.87, 10.39, 6.6], [-1.87, 10.39, 6.6], [0.0, 12.41, 7.35], [0.0, 13.86, 7.56], [-1.26, 11.68, 7.56], [1.26, 11.68, 7.56], [2.69, 12.51, 8.22], [1.26, 10.03, 8.22], [-1.25, 10.03, 8.22], [0.0, 9.31, 8.51], [2.69, 9.84, 9.25], [-1.8, 11.37, 9.25], [1.8, 11.37, 9.25], [0.0, 13.44, 10.56], [-0.89, 11.89, 10.56], [0.89, 11.89, 10.56], [0.0, 9.31, 11.39], [0.0, 10.78, 11.62], [1.41, 13.22, 11.62], [-1.41, 13.22, 11.62], [2.69, 9.38, 12.26], [-1.41, 11.59, 12.26], [1.41, 11.59, 12.26], [2.69, 10.86, 12.49], [0.0, 11.38, 13.32], [0.89, 12.92, 13.32], [-0.89, 12.92, 13.32], [0.0, 10.33, 14.64], [1.8, 13.44, 14.64], [-1.8, 13.44, 14.64], [2.69, 10.86, 15.48], [2.69, 12.33, 15.7], [1.41, 10.12, 15.7], [-1.41, 10.12, 15.7], [0.0, 10.94, 16.35], [1.27, 13.14, 16.35], [-1.27, 13.14, 16.35], [0.0, 12.41, 16.58], [2.69, 12.94, 17.41], [0.89, 9.83, 17.39], [-0.89, 9.82, 17.4], [2.7, 11.89, 18.75], [1.79, 10.36, 18.7], [-1.8, 10.35, 18.72], [0.02, 12.41, 19.58], [0.07, 13.88, 19.82], [-1.25, 11.66, 19.81], [1.29, 11.67, 19.79], [2.72, 12.46, 20.47], [1.25, 10.04, 20.39], [-1.3, 10.0, 20.41], [-0.02, 9.3, 20.6], [2.62, 9.71, 21.43], [-1.82, 11.24, 21.53], [1.78, 11.37, 21.48], [4.93, 0.69, 36.87], [2.24, 11.86, 35.75], [4.93, 0.69, 34.57], [-1.79, 13.25, 33.28], [0.9, 13.25, 32.07], [-1.79, 13.25, 30.94], [2.24, 11.86, 29.62], [4.9, 0.63, 28.52], [2.28, 11.68, 26.99], [0.8, 13.18, 25.93], [-1.97, 13.57, 24.96], [0.91, 12.95, 22.92], [-0.45, 6.27, 36.87], [-0.44, 3.48, 35.75], [-0.44, 6.27, 34.57], [0.9, 4.87, 33.28], [3.58, 4.87, 32.07], [0.9, 4.88, 30.94], [-0.45, 3.48, 29.62], [-0.44, 6.32, 28.54], [3.79, 4.65, 26.44], [3.54, 4.98, 24.09], [0.93, 4.86, 25.1], [-0.57, 3.56, 22.69], [2.24, 3.48, 36.87], [2.24, 0.69, 35.75], [2.24, 3.48, 34.57], [3.58, 2.08, 33.28], [0.9, 2.08, 32.07], [3.58, 2.08, 30.94], [2.24, 0.69, 29.62], [2.23, 3.48, 28.62], [2.22, 0.75, 27.26], [0.7, 2.32, 26.42], [3.54, 2.09, 25.02], [1.07, 2.15, 23.52], [-0.45, 11.86, 36.87], [-0.44, 9.07, 35.75], [-0.44, 11.86, 34.57], [0.9, 10.46, 33.28], [-1.79, 10.46, 32.07], [0.9, 10.46, 30.94], [-0.45, 9.06, 29.62], [-0.46, 11.88, 28.4], [-0.4, 9.24, 27.2], [-1.35, 10.65, 25.49], [1.67, 10.26, 23.99], [-0.88, 11.47, 23.3], [2.24, 9.07, 36.87], [2.24, 6.27, 35.75], [2.24, 9.07, 34.57], [3.58, 7.66, 33.28], [0.9, 7.67, 32.07], [3.58, 7.67, 30.94], [2.24, 6.27, 29.62], [2.26, 9.08, 28.51], [2.23, 6.24, 27.29], [1.04, 7.82, 25.96], [-1.66, 7.56, 25.18], [2.64, 7.74, 22.48]], "largest_force_eV_per_A": 0.046}, "notes_on_the_results": {"warnings": ["Alone, the slab of B₆O has states deep in its gap, as a face that isn't fully reconstructed does. Its bare levels, the dipole and the work may therefore be far from a real surface's, and so may the line-up where the crystals hardly bond.", "The Fermi level has reached r²SCAN's own conduction band, whose carriers hold it back, so the barriers are less sure. The edges are read just behind the relaxed atoms.", "The joined cell has rearranged, moving an atom of Si in YSi₂ by 2.0 Å, and another search could end elsewhere.", "The crystals have begun to react or mix, and the values include that. These atoms have lost at least half of their shortest bonds to their own crystal, and are bonded to the other: 1 Si of YSi₂ (from Si to B)."]}, "run_times": ["structure search with the learned potential PET-MAD and D3 (228 atoms): 647 s on 16 vCPUs (AMD EPYC).", "r²SCAN+rVV10 potentials and edges of a bulk crystal in our DFT code (14 atoms): 4 s on 16 vCPUs (AMD EPYC).", "HSE06 band edges of a bulk crystal in our DFT code (14 atoms): 8 s on 16 vCPUs (Intel Xeon).", "r²SCAN+rVV10 relaxation of a slab in our DFT code, 3 runs (60 to 228 atoms): 33 to 698 s each on 16 vCPUs (AMD EPYC, Intel Xeon).", "r²SCAN+rVV10 single point of a slab in our DFT code, 3 runs (60 to 228 atoms): 17 to 213 s each on 16 vCPUs (AMD EPYC, Intel Xeon)."]}